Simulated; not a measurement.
{"formula": "In4HfTe4", "space_group": "R-3", "property": "orbital make-up of the electronic states", "method": {"name": "r²SCAN+rVV10, with Löwdin's projections of the states", "program": "our DFT code", "known_error": "In our tests on 61 crystals, our DFT code and VASP agreed within 0.05 eV on a centre and 1 point on a share nine times in ten, but another choice of orbitals often changes a share by 10 to 60% of itself, and typically moves a centre by 0.1 eV, or by 0.3 for an early metal's d and 0.7 for a metal's p."}, "notes": ["Our DFT code projects the states on free atoms' orbitals, made orthogonal by Löwdin's method, and our own script averages over energy, so counts and shares are approximate.", "A shell's centre is the mean energy of the middle 80% of its filled states, over all its element's atoms, and its marks are the means around their 10% and 90% points. Its count includes its share of the bonds, so a formally empty shell has one too.", "Energies are from the valence-band top, and states are counted down to −17 eV. A shell may have gaps between its marks, so its centre is a mean and needn't be a level. Weight in a distant band can pull a mark far out, and the centre too.", "The shares of the highest filled and the lowest empty state are means over any states that are degenerate with them. Those within 0.3 eV can differ, since a flatter band nearby can outweigh that state.", "The rest of the states lies in shells that aren't named, such as most elements' outer s, or in no orbital, as between the atoms. Most metals' empty p shells aren't projected on, so their neighbours' counts and shares take in part of that weight.", "These states are calculated without spin–orbit coupling, which would split Hf 5d, In 5p and Te 5p."], "caution": "The crystal's structure or ground state is in some doubt; see the notes after the results.", "structure": {"cell": {"a": 14.828, "c": 13.23}, "sites": [["In", "18f", 0.0455, 0.2708, 0.8794], ["In", "18f", 0.0625, 0.2538, 0.4054], ["Hf", "3a", 0, 0, 0], ["Hf", "6c", 0, 0, 0.2608], ["Te", "18f", 0.0387, 0.1753, 0.126], ["Te", "18f", 0.048, 0.189, 0.6377]], "relaxed_in": "r²SCAN+rVV10", "starting_structure": "a guess, made by putting other elements into another crystal's structure, and relaxing or resizing it with learned potentials"}, "values": {"filled_shells": {"In 5s": {"electrons_per_atom": 1.7, "centre_eV": -3.93, "lower_mark_eV": -6.6, "upper_mark_eV": -0.8}, "In 5p": {"electrons_per_atom": 1.3, "centre_eV": null, "lower_mark_eV": null, "upper_mark_eV": -1.0}, "Hf 5d": {"electrons_per_atom": 2.8, "centre_eV": null, "lower_mark_eV": null, "upper_mark_eV": -1.1}, "Te 5s": {"electrons_per_atom": 1.7, "centre_eV": -11.24, "lower_mark_eV": -11.9, "upper_mark_eV": -7.7}, "Te 5p": {"electrons_per_atom": 4.3, "centre_eV": -2.73, "lower_mark_eV": -5.3, "upper_mark_eV": -0.9}}, "shares_within_0.3_eV_of_the_valence_band_top_percent": {"Te 5p": 55, "In 5s": 23, "In 5p": 13, "Hf 5d": 6, "Te 5s": 1, "the rest": 2}, "shares_within_0.3_eV_of_the_conduction_band_bottom_percent": {"Hf 5d": 48, "Te 5p": 22, "In 5p": 20, "In 5s": 4, "Te 5s": 2, "the rest": 3}, "shares_of_the_highest_filled_state_percent": {"Te 5p": 68, "In 5s": 17, "In 5p": 12, "Te 5s": 1, "the rest": 2}, "shares_of_the_lowest_empty_state_percent": {"Hf 5d": 57, "In 5p": 20, "Te 5p": 18, "In 5s": 1, "Te 5s": 1, "the rest": 4}}, "ground_state": {"method": "r²SCAN+rVV10", "program": "our DFT code", "energy_above_hull_meV_per_atom": 77, "magnetic_order": "none"}, "notes_on_the_results": {"notes": ["Part of In 5p lies far down, among the s bands, which pull its lower mark down to −11.3 eV, and can pull its centre too, which comes out at −4.10 eV, so neither is given as a value.", "Part of Hf 5d lies far down, among the s bands, which pull its lower mark down to −8.9 eV, and can pull its centre too, which comes out at −3.12 eV, so neither is given as a value.", "The remaining notes are on the crystal's structure and ground state.", "The ground state's band edges weren't searched for again with spin–orbit coupling, so its gap with that may be too wide.", "In r²SCAN+rVV10, a gap as narrow as this crystal's is often half the real one, or less."]}, "run_times": {"this_property": ["Our DFT code, r²SCAN+rVV10 single point with density of states (27 atoms, 4×4×4 k-mesh, 6×6×6 k-mesh for the density of states): 86 s on 16 vCPUs (AMD EPYC)."]}}